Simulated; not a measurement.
{"formula": "CaY3Al2", "space_group": "Pmma", "property": "magnetic ground state among collinear orders", "method": {"name": "r²SCAN", "program": "dft", "known_error": "On metals with no moment on V to Ni or in an f shell in our tests, it told rightly whether a magnet has a net moment or is an antiferromagnet in 4 of 7, gave moments to 7 of 18 that have no magnetic order, and made weak magnets' moments several times too large. Its competing phases and elements may have used any of our builds. Put on one zero, their energies agreed within 0.13 meV per atom in nine of ten, but about one magnetic run in fifty ended in another state."}, "notes": ["The moments are spins alone, and a site's is that within a sphere whose radius is about 0.4 of its atom's shortest bond.", "A label such as Y2 counts that element's sites, in the structure's order."], "caution": "Some of these results are doubtful; see the notes after them.", "values": {"magnetic_order": "antiferromagnetic", "kind_of_order_is_decided_in_this_method": false, "net_moment_μB_per_formula_unit": 0.0, "site_moments_μB": {"Y2": [0.08, -0.08], "Y1": [0.22, -0.22]}, "list_of_orders": [{"order": "the ground state's order (spins opposed in none of the Y1–Y1 pairs at 3.35 Å and all at 9.16 Å)", "energy_meV_per_magnetic_atom": -3.5}, {"order": "parallel spins", "energy_meV_per_magnetic_atom": 0}, {"order": "spins opposed in half of the Y1–Y1 pairs at 3.35 Å and all at 9.16 Å", "energy_meV_per_magnetic_atom": 3.0}, {"order": "no moments", "energy_meV_per_magnetic_atom": 3.1}]}, "structure": {"cell": {"a": 6.702, "b": 5.283, "c": 9.161}, "sites": [["Ca", "2a", 0, 0, 0], ["Y", "2d", 0, 0.5, 0.5], ["Y", "2e", 0.25, 0, 0.3312], ["Y", "2f", 0.25, 0.5, 0.8342], ["Al", "2e", 0.25, 0, 0.6618], ["Al", "2f", 0.25, 0.5, 0.1716]], "relaxed_in": "r²SCAN", "starting_structure": "a guess, made by putting other elements into a known structure and scaling its cell"}, "ground_state": {"method": "r²SCAN", "program": "dft", "energy_above_hull_meV_per_atom": 28}, "notes_on_the_results": {"notes": ["By their coarse meshes of k-points, the list's energies can be several meV off.", "The crystal's relaxation began in space group Pmc2_1 with 12 atoms in the primitive cell, and ended within 0.03 Å of the higher symmetry of space group Pmma.", "The magnetic order is undecided, since the lowest states are too close to rank with confidence. One of them has a net moment of 0.6 μB per formula unit, and the values are for another. Spins are parallel out to 8.53 Å, and opposed in all of the Y1–Y1 pairs at 9.16 Å and in all at 9.75 Å. The spins form alternating (001) layers, 9.2 Å apart. DFT often gives a metal weak moments that the real one lacks, so this one's may not be real.", "This is the lowest state found from 13 collinear starts. The list's distances and energies, per magnetic atom, are from rougher runs with fewer k-points, on the structure relaxed from parallel spins. With the two compared states relaxed and with the full k-points, this state lies 3.1 meV per magnetic atom below parallel spins. The atoms that count as magnetic here are 1/3 of the Y."]}}